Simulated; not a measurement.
{"series": "Light impurities in Ru₂Al₃, at Ru vacancies", "what_changes": "the guest", "about": "These values are gathered from the members' own records, and the series may have further members that aren't given here. A pair of members is compared in the methods that have both. The methods disagree on it if two put it in opposite orders, each by more than any stated margin, and it's otherwise too close to tell if one is within that margin. Signs are counted likewise. A percentage is null where the mean size is within the margin. Agreement between methods doesn't show that they're right.", "quantities": [{"quantity": "the static solution energy from the guest's element, with the removed atom going to its own pure element, in eV", "methods_and_checks": ["Calculated in VASP, in an ideal crystal, at r²SCAN's structures, which began from learned potentials' searches. The other methods are single points. We found no sound measurement for this sort of guest and host, so these values are unchecked."], "members": [{"member": "He", "note": "The guest's element is taken as He gas.", "r²SCAN": 4.22, "r²SCAN+rVV10": 4.25, "PBEsol": 3.83, "RPBE": 3.91}, {"member": "B", "note": "The guest's element is taken as α-rhombohedral B. That vacancy isn't a plain one: with the guest a host atom takes another element's site.", "r²SCAN": 2.36, "r²SCAN+rVV10": 2.36, "PBEsol": 2.1, "RPBE": 2.17}, {"member": "C", "note": "The guest's element is taken as diamond, which is not its standard state. That vacancy isn't a plain one: with the guest a host atom takes another element's site.", "r²SCAN": 3.83, "r²SCAN+rVV10": 3.85, "PBEsol": 3.54, "RPBE": 3.55}, {"member": "N", "note": "The guest's element is taken as N₂ gas.", "r²SCAN": 1.94, "r²SCAN+rVV10": 1.86, "PBEsol": 1.64, "RPBE": 2.11}, {"member": "O", "note": "The guest's element is taken as O₂ gas.", "r²SCAN": -1.19, "r²SCAN+rVV10": -1.26, "PBEsol": -1.35, "RPBE": -0.88}, {"member": "F", "note": "The guest's element is taken as F₂ gas.", "r²SCAN": -0.78, "r²SCAN+rVV10": -0.81, "PBEsol": -0.8, "RPBE": -0.52}, {"member": "P", "note": "The guest's element is taken as P₂ gas, which is not its standard state. That vacancy isn't a plain one: with the guest a host atom takes another element's site.", "r²SCAN": -0.08, "r²SCAN+rVV10": -0.31, "PBEsol": -0.72, "RPBE": 0.11}, {"member": "S", "note": "The guest's element is taken as S₂ gas, which is not its standard state. That vacancy isn't a plain one: with the guest a host atom takes another element's site.", "r²SCAN": 1.04, "r²SCAN+rVV10": 0.82, "PBEsol": 0.25, "RPBE": 1.14}, {"member": "Cl", "note": "The guest's element is taken as Cl₂ gas. That vacancy isn't a plain one: with the guest a host atom takes another element's site.", "r²SCAN": 3.87, "r²SCAN+rVV10": 3.66, "PBEsol": 3.2, "RPBE": 4.0}, {"member": "Ar", "note": "The guest's element is taken as Ar gas. Its own record lists a doubt.", "r²SCAN": 8.81, "r²SCAN+rVV10": 8.69, "PBEsol": 8.03, "RPBE": 8.48}, {"member": "Br", "note": "The guest's element is taken as Br₂ gas, which is not its standard state. That vacancy isn't a plain one: with the guest a host atom takes another element's site. Its own record lists a doubt.", "r²SCAN": 4.44, "r²SCAN+rVV10": 4.21, "PBEsol": 3.6, "RPBE": 4.45}, {"member": "I", "note": "The guest's element is taken as I₂ gas, which is not its standard state. In the lowest interstitial at least one of the host's atoms has left its own site, which may take a high barrier. The values assume that such an atom stays near, though it may go off altogether and leave the guest with a vacancy. By the quicker settings, the guest in the undisturbed crystal lies about 2.7 eV higher, and would have a higher solution energy, a stronger binding to vacancies and perhaps a lower barrier, by up to that much. That vacancy isn't a plain one: with the guest a host atom takes another element's site. Its own record lists a doubt.", "r²SCAN": 4.99, "r²SCAN+rVV10": 4.71, "PBEsol": 4.03, "RPBE": 4.9}], "agreement": {"margin": 0.03, "all methods": {"on_each_member's_sign": {"agree": 11, "disagree": 1}, "on_each_pair's_order": {"agree": 63, "disagree": 3}}, "r²SCAN+rVV10 against r²SCAN": {"on_each_member's_sign": {"agree": 12, "disagree": 0}, "on_each_pair's_order": {"agree": 64, "disagree": 2}, "mean_difference": -0.118, "mean_absolute_difference_as_percent_of_the_mean_size": 4.0, "mean_absolute_difference_in_changes_between_members_as_percent_of_their_mean_size": 4.0}, "PBEsol against r²SCAN": {"on_each_member's_sign": {"agree": 12, "disagree": 0}, "on_each_pair's_order": {"agree": 64, "disagree": 2}, "mean_difference": -0.508, "mean_absolute_difference_as_percent_of_the_mean_size": 16.2, "mean_absolute_difference_in_changes_between_members_as_percent_of_their_mean_size": 11.1}, "RPBE against r²SCAN": {"on_each_member's_sign": {"agree": 11, "disagree": 1}, "on_each_pair's_order": {"agree": 65, "disagree": 1}, "mean_difference": -0.0025, "mean_absolute_difference_as_percent_of_the_mean_size": 6.3, "mean_absolute_difference_in_changes_between_members_as_percent_of_their_mean_size": 8.3}}}, {"quantity": "the static binding energy of an interstitial guest to the vacancy, positive where they attract, in eV", "methods_and_checks": ["Calculated in VASP, in an ideal crystal, at r²SCAN's structures, which began from learned potentials' searches. The other methods are single points. We found no sound measurement for this sort of guest and host, so these values are unchecked."], "members": [{"member": "He", "r²SCAN": 2.75, "r²SCAN+rVV10": 2.79, "PBEsol": 2.66, "RPBE": 2.72}, {"member": "B", "note": "That vacancy isn't a plain one: with the guest a host atom takes another element's site.", "r²SCAN": 1.32, "r²SCAN+rVV10": 1.38, "PBEsol": 1.23, "RPBE": 1.08}, {"member": "C", "note": "That vacancy isn't a plain one: with the guest a host atom takes another element's site.", "r²SCAN": 0.6, "r²SCAN+rVV10": 0.64, "PBEsol": 0.49, "RPBE": 0.42}, {"member": "N", "r²SCAN": 1.11, "r²SCAN+rVV10": 1.11, "PBEsol": 1.02, "RPBE": 1.13}, {"member": "O", "r²SCAN": 2.68, "r²SCAN+rVV10": 2.71, "PBEsol": 2.53, "RPBE": 2.45}, {"member": "F", "r²SCAN": 3.15, "r²SCAN+rVV10": 3.18, "PBEsol": 3.04, "RPBE": 2.96}, {"member": "P", "note": "That vacancy isn't a plain one: with the guest a host atom takes another element's site.", "r²SCAN": 4.4, "r²SCAN+rVV10": 4.55, "PBEsol": 4.29, "RPBE": 3.83}, {"member": "S", "note": "That vacancy isn't a plain one: with the guest a host atom takes another element's site.", "r²SCAN": 3.28, "r²SCAN+rVV10": 3.42, "PBEsol": 3.33, "RPBE": 2.93}, {"member": "Cl", "note": "That vacancy isn't a plain one: with the guest a host atom takes another element's site.", "r²SCAN": 3.02, "r²SCAN+rVV10": 3.14, "PBEsol": 3.07, "RPBE": 2.76}, {"member": "Ar", "note": "Its own record lists a doubt.", "r²SCAN": 4.98, "r²SCAN+rVV10": 5.04, "PBEsol": 4.88, "RPBE": 4.92}, {"member": "Br", "note": "That vacancy isn't a plain one: with the guest a host atom takes another element's site. Its own record lists a doubt.", "r²SCAN": 4.5, "r²SCAN+rVV10": 4.65, "PBEsol": 4.51, "RPBE": 4.08}, {"member": "I", "note": "In the lowest interstitial at least one of the host's atoms has left its own site, which may take a high barrier. The values assume that such an atom stays near, though it may go off altogether and leave the guest with a vacancy. By the quicker settings, the guest in the undisturbed crystal lies about 2.7 eV higher, and would have a higher solution energy, a stronger binding to vacancies and perhaps a lower barrier, by up to that much. That vacancy isn't a plain one: with the guest a host atom takes another element's site. Its own record lists a doubt.", "r²SCAN": 6.26, "r²SCAN+rVV10": 6.4, "PBEsol": 6.03, "RPBE": 5.64}], "agreement": {"margin": 0.03, "all methods": {"on_each_member's_sign": {"agree": 12, "disagree": 0}, "on_each_pair's_order": {"agree": 63, "disagree": 1, "too_close_to_tell": 2}}, "r²SCAN+rVV10 against r²SCAN": {"on_each_member's_sign": {"agree": 12, "disagree": 0}, "on_each_pair's_order": {"agree": 66, "disagree": 0}, "mean_difference": 0.08, "mean_absolute_difference_as_percent_of_the_mean_size": 2.5, "mean_absolute_difference_in_changes_between_members_as_percent_of_their_mean_size": 3.3}, "PBEsol against r²SCAN": {"on_each_member's_sign": {"agree": 12, "disagree": 0}, "on_each_pair's_order": {"agree": 65, "disagree": 0, "too_close_to_tell": 1}, "mean_difference": -0.0808, "mean_absolute_difference_as_percent_of_the_mean_size": 3.1, "mean_absolute_difference_in_changes_between_members_as_percent_of_their_mean_size": 4.5}, "RPBE against r²SCAN": {"on_each_member's_sign": {"agree": 12, "disagree": 0}, "on_each_pair's_order": {"agree": 64, "disagree": 1, "too_close_to_tell": 1}, "mean_difference": -0.261, "mean_absolute_difference_as_percent_of_the_mean_size": 8.3, "mean_absolute_difference_in_changes_between_members_as_percent_of_their_mean_size": 11.9}}}]}